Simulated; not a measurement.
{"formula": "AcSb5O12", "space_group": "R-3m", "property": "elastic stiffness", "method": {"name": "r²SCAN, from the stresses under strains of about 1% with the atoms relaxed, at 0 K", "program": "dft", "known_error": "In our tests of r²SCAN on semiconductors and insulators without moments, the bulk modulus was typically 6% from the measured one (167 crystals), and the shear modulus 4%, mostly too high (57)."}, "notes": ["The constants are the independent ones, in Voigt's notation, with x along a and y in the plane of a and b.", "The first three moduli are a polycrystal's, as Hill's means of Reuss's and Voigt's bounds, and they give the sound speeds and the Debye temperature. The hydrostatic bulk modulus is a single crystal's, in the limit of zero pressure. The minimum conductivity is Cahill's estimate of what vibrations alone would carry in the same solid fully disordered, at high temperature, and isn't the crystal's.", "An elastically stable crystal can still have unstable vibrations.", "The values leave out spin–orbit coupling.", "The remaining notes are on the crystal's structure and ground state.", "The gap in r²SCAN is typically 20 to 30% too narrow, by our tests."], "structure": {"cell": {"a": 7.331, "c": 16.994}, "sites": [["Ac", "3a", 0, 0, 0], ["Sb", "6c", 0, 0, 0.3428], ["Sb", "9d", 0.5, 0, 0.5], ["O", "18h", 0.125, 0.875, 0.1357], ["O", "18h", 0.1313, 0.8687, 0.7193]], "relaxed_in": "r²SCAN", "starting_structure": "a guess, made by putting other elements into another crystal's structure, and relaxing or resizing it with learned potentials"}, "values": {"bulk_modulus_GPa": 90.3, "shear_modulus_GPa": 60.1, "young_modulus_GPa": 148, "poisson_ratio": 0.23, "elastically_stable": true, "elastic_constants_GPa": {"C11": 226, "C12": 63.3, "C13": 41.0, "C33": 118, "C44": 46.0, "C14": 5.8}, "density_g_per_cm3": 6.47, "hydrostatic_bulk_modulus_GPa": 85.1, "bulk_modulus_bounds_GPa": [85.1, 95.6], "shear_modulus_bounds_GPa": [57.3, 62.9], "universal_anisotropy_index": 0.62, "bulk_over_shear_modulus": 1.5, "young_moduli_along_x_y_z_GPa": [199, 199, 106], "linear_compressibilities_along_x_y_z_per_TPa": [2.5, 2.5, 6.73], "longitudinal_sound_speed_km_per_s": 5.13, "transverse_sound_speed_km_per_s": 3.05, "mean_sound_speed_km_per_s": 3.37, "debye_temperature_K": 411, "minimum_lattice_thermal_conductivity_W_per_m_K": 1.0}, "ground_state": {"method": "r²SCAN", "program": "dft", "energy_above_hull_meV_per_atom": 0, "magnetic_order": "none"}, "run_times": {"this_property": ["r²SCAN relaxation in a fixed cell for the elastic constants, 5 runs (18 atoms, 4×4×4 k-mesh): from 4 s (1 step) to 46 s (5 steps) on 16 vCPUs, summing to 2.0 min."]}}